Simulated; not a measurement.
{"formula": "Cu2CrTe4", "space_group": "P-42m", "property": "altermagnetism and spin splitting", "method": {"name": "r²SCAN+rVV10", "program": "dft", "known_error": "Its classing of a given order agreed with a second analysis for all 137 antiferromagnets in our tests, so it is as sure as the calculated order and structure."}, "notes": ["In the calculated order, spins are opposed in all of the Cr–Cr pairs at 5.62 Å and in none at 5.83 Å. The real crystal's pattern can be another.", "The values leave out spin–orbit coupling.", "The remaining notes are on the crystal's structure and ground state.", "r²SCAN+rVV10 can give a metal moments that are too large, or that the real one lacks, and can choose the wrong order."], "structure": {"cell": {"a": 5.623, "c": 5.834}, "sites": [["Cu", "2e", 0.5, 0, 0], ["Cr", "1a", 0, 0, 0], ["Te", "4n", 0.2458, 0.2458, 0.2732]], "relaxed_in": "r²SCAN+rVV10", "starting_structure": "a guess, made by putting other elements into a structure that a learned potential had relaxed, and scaling its cell"}, "values": {"is_altermagnet": false, "largest_spin_moment_within_a_sphere_μB": 2.23}, "ground_state": {"method": "r²SCAN+rVV10", "program": "dft", "energy_above_hull_meV_per_atom": 196, "magnetic_order": "antiferromagnetic"}, "notes_on_the_results": {"notes": ["It isn't an altermagnet, since a translation takes one spin's atoms to the other's, which makes the two spins' bands the same at every k-point. None of the orders that were searched is one."]}}